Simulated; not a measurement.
{"formula": "Ra4CmIr3O12", "space_group": "C2/m", "property": "orbital make-up of the electronic states", "method": {"name": "r²SCAN, with Löwdin's projections of the states", "program": "our DFT code", "known_error": "In our tests on 61 crystals, our DFT code and VASP agreed within 0.05 eV on a centre and 1 point on a share nine times in ten, but another choice of orbitals often changes a share by 10 to 60% of itself, and typically moves a centre by 0.1 eV, or by 0.3 for an early metal's d and 0.7 for a metal's p."}, "notes": ["Our DFT code projects the states on free atoms' orbitals, made orthogonal by Löwdin's method, and our own script averages over energy, so counts and shares are approximate.", "A shell's centre is the mean energy of the middle 80% of its filled states, over all its element's atoms, and its marks are the means around their 10% and 90% points. Its count includes its share of the bonds, so a formally empty shell has one too.", "What a shell has below the lowest energy that is counted, as in the 2s bands of N, O and F, is left out, so its count can be short.", "Energies are from the Fermi level, and states are counted down to −12 eV. A shell may have gaps between its marks, so its centre is a mean and needn't be a level. Weight in a distant band can pull a mark far out, and the centre too.", "In reality the 5f states of Cm are much changed by spin–orbit coupling and by correlation, which are left out, so their figures are only a rough guide.", "Densities of states are of both spins, and are converged to about 5%, except beside narrow peaks and in dips. Those at the Fermi level are averaged over about 0.1 eV, so beside a steep edge they take in its tail.", "The rest of the states lies in shells that aren't named, such as most elements' outer s, or in no orbital, as between the atoms. Most metals' empty p shells aren't projected on, so their neighbours' counts and shares take in part of that weight.", "The empty d shell of Ra is projected on for the shares, and not for the counts.", "The d shells of Ra and Cm are wide enough to take in part of the neighbours' states, so their weight in the filled states and at the Fermi level can be too high.", "These states are calculated without spin–orbit coupling, which would split Ir 5d.", "The remaining notes are on the crystal's structure and ground state.", "Nearly all the compounds of Cm and Ra from which the hull is built are copies of like elements' compounds, so a missing competing phase is likelier than usual.", "The ground state's band edges weren't searched for again with spin–orbit coupling, so its gap with that may be too wide. The ground state's two gaps alone don't show whether spin–orbit coupling has inverted the bands.", "Without a U, r²SCAN can turn an insulating oxide or halide with moments into a metal.", "The magnetic orders were compared without spin–orbit coupling, which is strong on Ir, and can change which is lowest.", "r²SCAN can give a metal moments that are too large, or that the real one lacks, and can choose the wrong order."], "values": {"filled_shells": {"Cm 6d": {"electrons_per_atom": 1.5, "centre_eV": -4.21, "lower_mark_eV": -8.8, "upper_mark_eV": -1.2}, "Cm 5f": {"electrons_per_atom": 7.1, "centre_eV": -1.71, "lower_mark_eV": -3.4, "upper_mark_eV": -0.9}, "Ir 5d": {"electrons_per_atom": 6.6, "centre_eV": -4.19, "lower_mark_eV": -7.1, "upper_mark_eV": -0.5}, "O 2p": {"electrons_per_atom": 5.0, "centre_eV": -3.91, "lower_mark_eV": -6.6, "upper_mark_eV": -1.5}}, "states_at_the_fermi_level_per_eV_per_atom": 0.3, "mean_states_per_eV_per_atom_in_ranges_from_the_fermi_level": {"−1.5 to 0 eV": 0.54, "−0.3 to 0 eV": 0.3, "0 to 0.3 eV": 0.33, "0 to 1.5 eV": 0.13}, "shares_at_the_fermi_level_percent": {"Ir 5d": 47, "O 2p": 41, "Cm 5f": 6, "Ra 6d": 3, "Cm 6d": 1, "the rest": 2}, "states_at_the_fermi_level_per_eV_per_atom_of_its_element": {"Ra 6d": 0.045, "Cm 6d": 0.04, "Cm 5f": 0.37, "Ir 5d": 0.94, "O 2p": 0.2}}, "structure": {"cell": {"a": 10.371, "b": 6.034, "c": 10.479, "beta": 109.45}, "sites": [["Ra", "4i", 0.1293, 0, 0.3896], ["Ra", "4i", 0.2856, 0, 0.8557], ["Cm", "2a", 0, 0, 0], ["Ir", "2d", 0, 0.5, 0.5], ["Ir", "4i", 0.4146, 0, 0.2431], ["O", "4i", 0.2226, 0, 0.1326], ["O", "4i", 0.3888, 0, 0.6269], ["O", "8j", 0.0455, 0.2668, 0.8685], ["O", "8j", 0.1171, 0.2671, 0.6267]], "relaxed_in": "r²SCAN", "starting_structure": "a guess, made by putting other elements into another crystal's structure, with its cell estimated from like compounds, by learned potentials and a fit to DFT's volumes"}, "ground_state": {"method": "r²SCAN", "program": "our DFT code", "energy_above_hull_meV_per_atom": 0, "magnetic_order": "antiferromagnetic"}, "notes_on_the_results": {"notes": ["Within 1.5 eV of the Fermi level the density of states, per eV and atom and averaged over about 0.1 eV, is highest (0.91) at −1.15 eV. It stays above half of that from −1.38 to −0.88 eV. Within 1.5 eV of the Fermi level it is lowest (0.000) at the upper end of that range.", "The remaining notes are on the crystal's structure and ground state.", "The crystal's structure is within 0.1 Å of space group R-3m.", "The ground state's Fermi level lies about 0.3 eV below a gap of about 0.3 eV, with 4 holes between them for every 40 atoms."]}, "run_times": {"this_property": ["Our DFT code, r²SCAN single point with density of states, 2 runs (40 atoms, 147 k-points, 676-point k-mesh for the density of states, spin-polarised): 16 to 31 min each on 16 vCPUs (Intel Xeon).", "Of these, the runs added for the analysis of the shells (methods run: r²SCAN) used 4.2 vCPU-hours.", "Of these, the runs added for the analysis of the Fermi level (methods run: r²SCAN) used 8.4 vCPU-hours.", "A calculation may also rest on runs that weren't added for it."]}}